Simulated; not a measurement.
{"property": "how strain changes a point defect's energies", "host": "monoclinic ZrO2", "formula": "ZrO2", "defect": "an interstitial F paired with an interstitial H", "symbol": "F_i–H_i", "method": "Plane-wave PAW DFT, in a supercell of 144 sites with one k-point away from Γ, Gaussian smearing of 0.01 eV and no symmetry, at 0 K and without vibrations, dispersion or spin–orbit coupling. Each charge starts from its own lowest site, structure and spin, which a search of many sites, rebonded shapes and random moves had found in r²SCAN and HSE06, without strain and with an older build. HSE06 relaxed the atoms to 0.005 eV/Å without strain, and to 0.01 at each strain of the series. DD-r²SCAN and r²SCAN each moved the atoms again, without strain. Each method has its own lattice and elastic constants, and its cutoff's middle is 510 eV in HSE06, 570 eV in DD-r²SCAN and 570 eV in r²SCAN. DD-r²SCAN is a dielectric-dependent global hybrid on r²SCAN, whose 20.6% of exact exchange is the inverse of r²SCAN's optical permittivity. Each relaxed cell was searched for lower electronic states, with an open shell's net spin held. A strained one starts from the unstrained structure and magnetic order, so another form may come lower under strain. Dipoles come from the stress less the perfect supercell's, averaged over the defect's own symmetry. Charged formation energies have Kumagai and Oba's correction, with r²SCAN's static permittivity and its slope in the strain. Their dipoles take the band edge's own slope, in place of the program's estimated offset.", "known_error": "Against measurements, and as a share of their mean size, HSE06 missed the volumes of 12 dopants in Si, Ge, GaAs and diamond by 20% on average, the pressure shifts of 16 levels in Si, Ge, GaAs and InP by 19%, and the traceless dipoles of 6 defects in Si and diamond by 26%, with every clear sign right. Most of those levels' shifts are largely the band's own. No other host was checked, and so no oxide or nitride.", "definitions": "Strain and stress are positive in tension. The conventional cell's a lies along x and its b in the plane of x and y, and tensors are listed as xx, yy, zz, yz, xz and xy. The elastic dipole is minus the formation energy's slope in the strain, with the atoms' chemical potentials fixed. The relaxation volume is that energy's slope in the pressure, where 1 Å³ is 6.24 meV/GPa. It's the crystal's change of volume at a fixed number of sites. An atom's listed neighbours are only its nearest, and may leave out bonds that are over about a tenth longer. A charged defect's values depend on where its electrons go, and have the Fermi level tied to the valence band's top unless they name the conduction band. Where a strain splits either edge, dipoles and slopes take its mean, while the series takes the highest valence state and the lowest conduction one. Under biaxial strain the crystal is a film on the named plane with a free face, and under uniaxial stress a bar along the named direction with free sides, both by linear elasticity. The values hold only for the printed form and its copies under the host's symmetry. Any form on an unlike site or along an unlike bond wasn't strained, though it can lie close in energy and have slopes of the other sign.", "notes": ["At the charge -2: In the search this pair lay above its separated parts at every Fermi level, so it isn't bound, and would last only while they can't move.", "All the methods share a supercell and k-point that needn't have the host's symmetry. Where an unpaired electron has nearly equal orbitals to choose from, that can pick one or turn the dipole.", "At a biaxial strain of -2% in HSE06, the charge -2 may have changed its form, as an atom moved 0.41 Å."], "host_crystal": {"space_group": "P2_1/c", "a_b_c_Å": {"HSE06": [5.15, 5.197, 5.323], "DD-r²SCAN": [5.135, 5.199, 5.305], "r²SCAN": [5.153, 5.225, 5.33]}, "β_in_HSE06_degrees": 99.6, "volume_per_atom_Å3": {"HSE06": 11.71, "DD-r²SCAN": 11.65, "r²SCAN": 11.8}, "bulk_modulus_GPa": {"HSE06": 203, "DD-r²SCAN": 185, "r²SCAN": 176}, "elastic_constants_in_HSE06_GPa": {"C11": 344, "C12": 177, "C13": 107, "C15": 45, "C22": 393, "C23": 170, "C25": -6, "C33": 293, "C35": 1, "C44": 87, "C46": -10, "C55": 92, "C66": 130}, "band_gap_eV": {"HSE06": 5.3, "DD-r²SCAN": 6.02, "r²SCAN": 4.15}, "gap_under_pressure_meV_per_GPa": {"HSE06": -3.6, "DD-r²SCAN": 1.9, "r²SCAN": 0.8}, "dipole_to_add_per_unit_charge_for_the_conduction_band_in_HSE06_eV": [0.1, 3.7, -3.5, 0.0, -2.1, 0.0]}, "states": [{"charge": 1, "net_spin_μB": 1, "structure_in_HSE06": {"point_group_within_0.04_Å": "1", "in_words": "One H lies between the sites, with 1 O at 0.97 Å. One F lies between the sites, with 1 O at 2.14 Å, 3 Zr at 2.23 to 2.47 Å, 1 O at 2.31 Å and 2 O at 2.52 to 2.54 Å. One O has 1 H at 0.97 Å, 3 Zr at 2.19 to 2.33 Å, 1 F at 2.31 Å and 3 O at 2.50 to 2.61 Å, and lies 0.57 Å from a site of O, which in the perfect crystal has 3 neighbours at a mean 2.08 Å. In all, the count of empty sites is 0, and that of guests and atoms off their own sites 4. The largest moments, in μB, are 0.67 on O.", "nearest_atoms_Å": ["O 0.22 -0.43 -1.14", "H 0.51 -1.20 -1.65", "O -0.71 0.32 2.31", "F -0.01 1.20 0.48", "O -0.55 -2.71 -1.81", "Zr 1.21 1.49 -1.49", "Zr -1.84 -1.23 -1.11", "Zr 0.79 -0.79 1.09", "Zr -2.13 1.87 1.56", "O 2.36 0.36 0.12", "O -1.03 3.46 0.87", "O -0.94 -1.84 0.73"]}, "Bader_charges_and_volumes_in_HSE06": "H +0.60 e and 1.5 Å³; F -0.77 e and 10.6 Å³; O -1.32 e and 11.1 Å³; the perfect host's O -1.36 e and 12.7 Å³; the perfect host's Zr +2.73 e and 9.8 Å³", "elastic_dipole_eV": {"HSE06": [0.3, 7.7, 2.9, 1.5, 2.2, 2.2], "DD-r²SCAN": [-0.3, 7.4, 2.7, 1.5, 2.3, 2.0], "r²SCAN": [-0.1, 6.7, 2.3, 1.2, 2.6, 2.6]}, "relaxation_volume_Å3": {"HSE06": 1.6, "DD-r²SCAN": 0.6, "r²SCAN": 0.6}, "relaxation_volume_with_the_Fermi_level_at_the_conduction_band_Å3": {"HSE06": 1.1, "DD-r²SCAN": 1.0, "r²SCAN": 0.7}, "slopes_of_the_formation_energy": {"meV_per_%_of_biaxial_strain": {"(0 0 1)": {"HSE06": -43, "DD-r²SCAN": -35, "r²SCAN": -34}}, "meV_per_%_of_strain_under_uniaxial_stress": {"[1 0 0]": {"HSE06": 43, "DD-r²SCAN": 50, "r²SCAN": 45}}}}, {"charge": 0, "net_spin_μB": 0, "structure_in_HSE06": {"point_group_within_0.1_Å": "1", "in_words": "One H lies between the sites, with 1 O at 0.96 Å. One F lies between the sites, with 1 Zr at 2.13 Å, 2 O at 2.25 to 2.28 Å, 2 Zr at 2.32 to 2.46 Å and 1 O at 2.50 Å. One O has 1 H at 0.96 Å, 3 Zr at 2.21 to 2.36 Å, 1 F at 2.25 Å and 3 O at 2.49 to 2.63 Å, and lies 0.63 Å from a site of O, which in the perfect crystal has 3 neighbours at a mean 2.08 Å. The host's other largest moves are O by 0.53 Å.", "nearest_atoms_Å": ["O -0.01 -0.33 -0.30", "H 0.30 -1.11 -0.77", "F -0.30 1.44 1.07", "O -0.81 -2.60 -0.93", "Zr 0.94 1.64 -0.65", "Zr -2.08 -1.09 -0.25", "O -0.89 0.55 3.08", "Zr 0.47 -0.55 2.00", "O -0.74 2.76 -1.01", "Zr -2.28 1.97 2.42", "O 2.09 0.51 1.01", "O -1.20 -1.69 1.60"]}, "Bader_charges_and_volumes_in_HSE06": "H +0.60 e and 1.5 Å³; F -0.81 e and 10.4 Å³; O -1.32 e and 11.1 Å³", "elastic_dipole_eV": {"HSE06": [1.5, 6.2, 7.6, -0.4, 1.4, 2.8], "DD-r²SCAN": [1.6, 5.3, 9.3, -0.5, 1.6, 2.9], "r²SCAN": [2.0, 5.4, 9.1, -0.6, 1.4, 2.8]}, "relaxation_volume_Å3": {"HSE06": 3.8, "DD-r²SCAN": 4.8, "r²SCAN": 5.1}, "slopes_of_the_formation_energy": {"meV_per_%_of_biaxial_strain": {"(0 0 1)": {"HSE06": 1, "DD-r²SCAN": 30, "r²SCAN": 24}}, "meV_per_%_of_strain_under_uniaxial_stress": {"[1 0 0]": {"HSE06": 26, "DD-r²SCAN": 19, "r²SCAN": 15}}}}, {"charge": -2, "net_spin_μB": 0, "structure_in_HSE06": {"point_group_within_0.1_Å": "1", "in_words": "One H lies between the sites, with 2 Zr at 1.98 to 2.03 Å, 4 O at 2.16 to 2.25 Å and 1 Zr at 2.44 Å. One F lies between the sites, with 1 Zr at 2.15 Å, 6 O at 2.28 to 2.57 Å and 2 Zr at 2.30 to 2.41 Å. One O has 3 Zr at 2.06 to 2.14 Å and 1 F at 2.28 Å, and lies 0.62 Å from a site of O, which in the perfect crystal has 3 neighbours at a mean 2.08 Å. The host's other largest moves are O by 0.42 Å and O by 0.35 Å.", "nearest_atoms_Å": ["H 2.18 -2.01 0.53", "O -1.52 1.57 0.69", "F -0.73 0.44 -1.12", "Zr 1.73 -2.10 2.51", "Zr 2.19 -0.09 0.06", "Zr -0.12 2.56 -0.46", "Zr -2.83 0.09 0.01", "Zr 0.34 0.48 -2.99", "O 0.97 -3.66 1.24", "Zr -0.50 0.54 2.27", "O 0.35 -0.96 1.03", "O 3.61 -1.26 -0.92", "O 2.87 -0.46 2.02", "O -0.67 2.26 -2.57", "Zr -0.02 -2.53 -0.38", "O 1.14 -1.08 -1.63", "O -1.90 -1.63 -0.63", "O -1.35 -0.66 -3.37", "O 1.55 1.52 -1.40"]}, "Bader_charges_and_volumes_in_HSE06": "H -0.50 e and 5.8 Å³; F -0.81 e and 10.0 Å³; O -1.32 e and 11.6 Å³", "elastic_dipole_eV": {"HSE06": [8.7, 5.3, 1.6, 1.3, -0.3, -0.5], "DD-r²SCAN": [10.3, 3.3, 6.2, 1.6, 0.1, -0.1], "r²SCAN": [10.3, 3.4, 6.4, 1.5, -0.1, -0.1]}, "relaxation_volume_Å3": {"HSE06": 3.9, "DD-r²SCAN": 6.9, "r²SCAN": 7.4}, "relaxation_volume_with_the_Fermi_level_at_the_conduction_band_Å3": {"HSE06": 5.1, "DD-r²SCAN": 6.2, "r²SCAN": 7.1}, "slopes_of_the_formation_energy": {"meV_per_%_of_biaxial_strain": {"(0 0 1)": {"HSE06": -125, "DD-r²SCAN": -73, "r²SCAN": -72}}, "meV_per_%_of_strain_under_uniaxial_stress": {"[1 0 0]": {"HSE06": -65, "DD-r²SCAN": -86, "r²SCAN": -86}}}}], "levels": [{"transition": "(+1/0)", "above_the_valence_band_eV": {"HSE06": 0.97, "DD-r²SCAN": 1.41, "r²SCAN": 0.37}, "growth_of_its_distance_from_the_valence_band_meV_per_GPa": {"HSE06": 13, "DD-r²SCAN": 26, "r²SCAN": 28}, "growth_of_its_distance_from_the_conduction_band_meV_per_GPa": {"HSE06": -17, "DD-r²SCAN": -24, "r²SCAN": -28}}, {"transition": "(0/-2)", "above_the_valence_band_eV": {"HSE06": 4.39, "DD-r²SCAN": 4.76, "r²SCAN": 3.56}, "growth_of_its_distance_from_the_valence_band_meV_per_GPa": {"HSE06": 1, "DD-r²SCAN": 7, "r²SCAN": 7}, "growth_of_its_distance_from_the_conduction_band_meV_per_GPa": {"HSE06": -4, "DD-r²SCAN": -5, "r²SCAN": -6}}], "agreement_of_the_methods": "Each of the defect's volumes and slopes has 3 methods. Of the 15 that aren't close to zero, they agree on every sign, and their range is a median 39% of the largest size. They agree on the order of the charges' volumes.", "series_in_HSE06": {"hydrostatic_pressure": {"volume_change_%": [-1.5, 0.0, 1.5], "pressure_GPa": [2.91, 0.0, -3.05], "band_gap_eV": [5.294, 5.296, 5.311], "charge_+1": {"change_in_formation_energy_meV": [25, 0, -40], "the_same_at_the_conduction_band_meV": [23, 0, -25], "mean_distance_from_H_to_its_1_nearest_O_Å": [0.966, 0.967, 0.968], "mean_distance_from_F_to_its_2_nearest_O_Å": [2.232, 2.224, 2.216]}, "charge_0": {"change_in_formation_energy_meV": [82, 0, -68], "mean_distance_from_H_to_its_1_nearest_O_Å": [0.963, 0.964, 0.965], "mean_distance_from_F_to_its_2_nearest_Zr_Å": [2.224, 2.225, 2.222]}, "charge_-2": {"change_in_formation_energy_meV": [101, 0, -56], "mean_distance_from_H_to_its_2_nearest_Zr_Å": [1.989, 2.007, 2.027], "mean_distance_from_F_to_its_3_nearest_Zr_Å": [2.275, 2.288, 2.304]}, "(+1/0)_above_the_valence_band_eV": [1.028, 0.971, 0.944], "(0/-2)_above_the_valence_band_eV": [4.396, 4.392]}, "biaxial_strain_on_(0 0 1)": {"strain_%": [-2.0, -1.0, 0.0, 1.0, 2.0], "stress_GPa": [-8.19, -4.09, 0.0, 3.97, 7.74], "volume_change_per_unit_strain": 1.05, "band_gap_eV": [5.553, 5.396, 5.296, 5.226, 5.17], "rise_of_the_valence_top_beyond_its_mean_slope_meV": [-42, -12, 0, -10, -36], "charge_+1": {"change_in_formation_energy_meV": [107, 43, 0, -46, -101], "the_same_at_the_conduction_band_meV": [364, 143, 0, -116, -228], "mean_distance_from_H_to_its_1_nearest_O_Å": [0.968, 0.967, 0.967, 0.967, 0.968], "mean_distance_from_F_to_its_2_nearest_O_Å": [2.224, 2.226, 2.224, 2.222, 2.22]}, "charge_0": {"change_in_formation_energy_meV": [35, 4, 0, 1, -6], "mean_distance_from_H_to_its_1_nearest_O_Å": [0.963, 0.964, 0.964, 0.965, 0.967], "mean_distance_from_F_to_its_2_nearest_Zr_Å": [2.242, 2.237, 2.225, 2.204, 2.177]}, "charge_-2": {"change_in_formation_energy_meV": [302, 145, 0, -114, -222], "mean_distance_from_H_to_its_2_nearest_Zr_Å": [2.203, 2.046, 2.007, 1.995, 1.989], "mean_distance_from_F_to_its_3_nearest_Zr_Å": [2.258, 2.268, 2.288, 2.318, 2.363]}, "(+1/0)_above_the_valence_band_eV": [0.899, 0.932, 0.971, 1.019, 1.067]}, "uniaxial_stress_along_[1 0 0]": {"strain_%": [-1.0, 0.0, 1.0], "stress_GPa": [-2.3, 0.0, 2.43], "volume_change_per_unit_strain": 0.47, "band_gap_eV": [5.296, 5.296, 5.285], "charge_+1": {"change_in_formation_energy_meV": [-42, 0, 38], "the_same_at_the_conduction_band_meV": [-43, 0, 27], "mean_distance_from_H_to_its_1_nearest_O_Å": [0.966, 0.967, 0.967], "mean_distance_from_F_to_its_2_nearest_O_Å": [2.229, 2.224, 2.219]}, "charge_0": {"change_in_formation_energy_meV": [-27, 0, 22], "mean_distance_from_H_to_its_1_nearest_O_Å": [0.964, 0.964, 0.966], "mean_distance_from_F_to_its_2_nearest_Zr_Å": [2.25, 2.225, 2.197]}, "charge_-2": {"change_in_formation_energy_meV": [63, 0, -63], "mean_distance_from_H_to_its_2_nearest_Zr_Å": [2.004, 2.007, 2.009], "mean_distance_from_F_to_its_3_nearest_Zr_Å": [2.275, 2.288, 2.313]}, "(+1/0)_above_the_valence_band_eV": [0.987, 0.971, 0.955]}}, "run_times": ["HSE06 relaxation and search for lower states of the perfect supercell, in the DFT code (144 atoms): 37 s on one H200.", "HSE06 relaxation and search for lower states, in the DFT code, 3 runs (146 atoms): 40 s each on one H200.", "HSE06 relaxations and searches for lower states under strain of the perfect supercell, in the DFT code, 2 runs (144 atoms): 54 to 107 s each on one H100.", "HSE06 relaxations and searches for lower states under strain of the perfect supercell, in the DFT code (144 atoms): 51 s on one H200.", "HSE06 relaxations and searches for lower states under strain, in the DFT code, 3 runs (146 atoms): 227 to 234 s each on one H200.", "DD-r²SCAN relaxation and search for lower states of the perfect supercell, in the DFT code (144 atoms): 49 s on one H200.", "DD-r²SCAN relaxation and search for lower states, in the DFT code, 3 runs (146 atoms): 46 to 55 s each on one H200.", "r²SCAN relaxation and search for lower states of the perfect supercell, in the DFT code (144 atoms): 147 s on 8 vCPUs (AMD EPYC).", "r²SCAN relaxation and search for lower states, in the DFT code, 3 runs (146 atoms): 272 to 375 s each on 8 vCPUs (AMD EPYC)."]}